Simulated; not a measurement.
{"material": "amorphous La₅₆Si₄₄ oxynitride with 11% N", "family": "silicate, aluminate and oxynitride glasses", "design": {"Al": 0, "Mg": 0, "Sr": 0, "La": 56, "Y": 0, "Sc": 0, "Ta": 0, "Ti": 0, "nitrogen": 11}, "nominal_atomic_percent": {"La": 21.29, "Si": 16.73, "O": 55.16, "N": 6.82}, "method": "One small cell of this glass, which a learned potential quenched from the melt. r²SCAN in the DFT code relaxed the atoms without spin, in a cell whose volume the potential had set, and HSE06 was run on the result. A gap lies between a cell's highest filled and lowest empty levels at Γ, so tail and defect states count. The formation energy is from the elements' crystals and O₂ and N₂ molecules, with no correction. The quench is many orders of magnitude faster than any real melt's, and the glass has no hydrogen or pores, so a deposited film may be denser or lighter. This composition may crystallise, unmix or lose nitrogen when it is really melted.", "check_against_measurements": "None of these values has been checked against measurements.", "atoms_in_the_cell": {"La": 16, "N": 6, "O": 43, "Si": 14}, "shows_crystalline_order": false, "formation_energy_ev_per_atom": -3.143, "r2scan_gap_ev": 3.929, "hse06_gap_ev": 5.049, "relaxation": {"converged": true, "steps": 7, "energy_change_ev": -0.111, "largest_force_left_ev_per_angstrom": 0.04}, "structure_from_the_learned_potential": {"cubic_cell_side_angstrom": 10.54, "positions_angstrom": {"La": [[2.43, 2.338, 3.521], [9.287, 1.165, 3.033], [8.621, 5.938, 7.602], [1.852, 6.976, 6.642], [9.153, 9.563, 6.381], [8.097, 1.352, 9.861], [6.766, 2.702, 6.847], [1.149, 4.095, 10.108], [4.778, 10.244, 1.284], [3.295, 0.12, 7.605], [6.202, 3.873, 2.935], [5.265, 5.497, 9.638], [0.032, 5.44, 3.04], [0.909, 0.017, 0.073], [2.128, 9.218, 3.756], [8.285, 8.268, 0.958]], "N": [[5.162, 6.967, 5.288], [6.801, 7.658, 3.26], [4.665, 7.971, 9.97], [2.001, 8.211, 9.004], [4.587, 5.786, 2.644], [6.031, 9.706, 5.022]], "O": [[6.612, 9.803, 9.96], [5.191, 4.196, 5.239], [0.673, 2.966, 6.771], [5.659, 8.795, 7.532], [0.92, 0.465, 7.768], [6.635, 1.803, 4.377], [2.67, 9.096, 0.953], [7.148, 7.316, 9.235], [3.547, 8.946, 6.014], [3.766, 5.644, 7.213], [5.756, 2.433, 9.204], [8.783, 3.875, 6.294], [6.282, 5.239, 7.358], [4.9, 1.223, 6.273], [8.07, 0.918, 7.669], [2.008, 6.8, 3.098], [2.823, 6.42, 0.533], [6.821, 10.154, 2.309], [4.215, 0.78, 3.651], [10.117, 0.924, 5.425], [6.96, 5.159, 0.785], [9.913, 8.026, 8.039], [2.184, 1.152, 5.594], [8.298, 7.219, 5.579], [8.327, 3.931, 9.406], [2.152, 4.433, 2.07], [9.243, 10.44, 0.909], [1.203, 0.713, 2.585], [0.81, 8.579, 5.448], [0.284, 5.391, 5.698], [0.021, 3.28, 4.189], [0.484, 5.956, 8.793], [10.401, 7.998, 0.12], [3.584, 3.741, 9.914], [4.313, 8.492, 3.088], [8.002, 5.206, 3.748], [9.313, 7.318, 2.993], [9.726, 4.976, 0.877], [8.557, 9.72, 4.063], [8.107, 2.905, 1.417], [4.852, 2.215, 1.216], [3.532, 1.004, 9.871], [0.174, 2.131, 10.347]], "Si": [[6.025, 8.515, 9.139], [5.063, 5.487, 6.22], [0.423, 7.564, 9.218], [2.98, 5.889, 2.138], [8.304, 4.269, 0.471], [0.779, 1.354, 6.409], [4.436, 2.368, 10.172], [5.136, 7.15, 3.505], [7.031, 9.327, 3.687], [10.294, 3.848, 5.725], [8.102, 6.808, 4.009], [5.134, 8.555, 5.965], [5.407, 0.782, 4.785], [3.026, 7.947, 10.35]]}}, "structure_relaxed_by_dft": {"cubic_cell_side_angstrom": 10.54, "positions_angstrom": {"La": [[2.446, 2.368, 3.524], [9.278, 1.198, 3.032], [8.625, 5.927, 7.58], [1.851, 6.957, 6.673], [9.145, 9.555, 6.364], [8.099, 1.388, 9.845], [6.764, 2.688, 6.844], [1.116, 4.066, 10.109], [4.745, 10.262, 1.263], [3.277, 0.08, 7.602], [6.209, 3.872, 2.938], [5.289, 5.469, 9.633], [0.063, 5.47, 3.068], [0.885, 0.002, 0.042], [2.138, 9.226, 3.796], [8.259, 8.291, 0.965]], "N": [[5.206, 6.95, 5.257], [6.816, 7.672, 3.221], [4.645, 7.994, 9.949], [1.96, 8.223, 9.012], [4.609, 5.787, 2.622], [6.032, 9.698, 5.013]], "O": [[6.626, 9.787, 9.953], [5.168, 4.183, 5.221], [0.698, 2.94, 6.762], [5.711, 8.757, 7.515], [0.913, 0.449, 7.757], [6.649, 1.787, 4.413], [2.651, 9.103, 0.944], [7.136, 7.295, 9.25], [3.574, 8.898, 6.032], [3.782, 5.662, 7.175], [5.764, 2.531, 9.265], [8.803, 3.84, 6.294], [6.289, 5.22, 7.334], [4.897, 1.203, 6.299], [8.06, 0.916, 7.669], [2.051, 6.808, 3.107], [2.814, 6.431, 0.528], [6.783, 10.17, 2.29], [4.229, 0.8, 3.67], [10.097, 0.921, 5.422], [6.978, 5.153, 0.813], [9.896, 8.06, 8.04], [2.171, 1.104, 5.576], [8.286, 7.245, 5.585], [8.357, 3.946, 9.436], [2.173, 4.435, 2.066], [9.256, 10.456, 0.935], [1.209, 0.767, 2.556], [0.825, 8.576, 5.455], [0.286, 5.371, 5.712], [0.058, 3.271, 4.186], [0.436, 5.955, 8.801], [10.361, 7.97, 0.122], [3.545, 3.761, 9.919], [4.319, 8.497, 3.079], [7.981, 5.218, 3.786], [9.328, 7.324, 3.037], [9.748, 4.932, 0.93], [8.546, 9.745, 4.024], [8.108, 2.892, 1.439], [4.792, 2.261, 1.247], [3.551, 1.029, 9.849], [0.153, 2.111, 10.285]], "Si": [[6.027, 8.504, 9.132], [5.073, 5.476, 6.198], [0.388, 7.562, 9.214], [2.999, 5.889, 2.126], [8.318, 4.266, 0.502], [0.776, 1.331, 6.397], [4.416, 2.409, 10.19], [5.15, 7.158, 3.479], [7.016, 9.342, 3.664], [10.313, 3.826, 5.728], [8.096, 6.819, 4.019], [5.171, 8.525, 5.957], [5.41, 0.775, 4.81], [3.006, 7.948, 10.346]]}}, "run_times": ["a learned potential's quench at 7 K/ps in LAMMPS, 4 melts to a run, 4 runs (400 to 402 atoms): 2,734 to 4,361 s each on 4 vCPUs (AMD EPYC).", "a learned potential's quench of 6 small cells in LAMMPS (79 atoms): 230 s on 4 vCPUs (AMD EPYC).", "r²SCAN relaxation, 6 runs (79 to 84 atoms): 66 to 125 s each on 16 vCPUs (Intel Xeon).", "r²SCAN single point, 6 runs (79 to 84 atoms): 8 to 15 s each on 16 vCPUs (Intel Xeon).", "HSE06 single point, 6 runs (79 to 84 atoms): 17 to 55 s each on 16 vCPUs (AMD EPYC, Intel Xeon)."]}